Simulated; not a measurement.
{"material": "R-3m Sr₃P₂O₈(01-12) on Cmce BaSiN₂(010)", "family": "junctions of semiconductors and insulators", "design": {"substrate": "BaSiN2", "film": "Sr3P2O8", "fit": 1}, "method": "One abrupt interface between two stoichiometric slabs in vacuum, at 0 K, with the film strained to the substrate. Indices are on the axes of each space group's standard setting. Each crystal was relaxed beforehand in r²SCAN+rVV10 in VASP. The learned potential PET-MAD ranked its faces and endings, and with D3 chose the arrangement, and but for magnetic metals and some other magnets set the film's thinning and inner displacements and each slab's far face, which DFT holds as they are. r²SCAN+rVV10 in our DFT code (PAW, 480 eV, dipole correction) relaxed up to 6 Å on each side of the interface, and the same atoms of each slab alone, for up to three pairs of endings. The values are those of the pair with the highest work of separation less the cost of its two cuts, which is the potential's less what the bare slabs gain in DFT. Band edges are those of the unstrained bulk crystals in HSE06, plus any spin–orbit shift from r²SCAN in VASP, lined up by the atoms' potentials in each slab's middle, and followed to the interface along any field there.", "check_against_measurements": {"summary": "The valence offsets were compared with published measurements on 103 pairs, whatever face was measured, and the conduction offsets on 40, many of them derived from measured gaps. They were 0.91 and 0.93 eV off (root mean square). Half of the valence offsets were within 0.38 eV, but 19 missed by over 1 eV, and the worst by 3.9 eV. Sorted afterwards, those with a face that is said to be made neutral by a partly filled plane, or with a warning of a field, did no better than predicting no change, and those with a gap of over 6 eV were about 1.2 eV off. The work and the dipole are unchecked. About a fifth of the library was added after this comparison: most of its magnets, ordered alloys and semimetals, every crystal of over 24 atoms, and those with Pr, Nd or a noble gas.", "properties": {"valence offset": {"bar": "missed, with a mean error in a change of 0.92 eV, against a bar of 0.35 and 1.76 for predicting no change", "least_change_taken_as_resolved": "0.95 eV"}, "conduction offset": {"bar": "missed, with a mean error in a change of 0.70 eV, against a bar of 0.35 and 1.42 for predicting no change", "least_change_taken_as_resolved": "0.95 eV"}}}, "known_limit": "Our DFT code often warns that a k-mesh, which is shifted off Γ, lacks the crystal's symmetry. For 107 bulk crystals with that warning, the HSE06 gaps were within 0.1 eV of VASP's. Its effect on the slabs is untested.", "warnings": ["Nothing tests how far the two crystals would react in time, or whether this interface could be grown. Other faces, endings or oxygen contents can give very different values."], "caution": "Some of these results are doubtful; see the notes after them.", "substrate": {"formula": "BaSiN2", "space_group": "Cmce", "lattice_lengths_A": [5.599, 11.371, 7.574], "face": "(010)", "cells_in_the_ending": 1, "outer_planes_before_relaxing": "Ba₂, N₄ at 0.7 Å, Si₂ at 1.3 Å, Si₂ at 2.4 Å", "on_the_relaxed_bare_face": "each element's outermost atom lies at a depth of 0.0 Å for Ba, 0.6 Å for N and 1.2 Å for Si", "hse06_gap_eV": 4.14, "r2scan_rvv10_gap_without_spin_orbit_coupling_eV": 3.4, "spin_orbit_coupling_included": true, "bare_ionisation_energy_eV": 2.33, "bare_electron_affinity_eV": -1.81}, "film": {"formula": "Sr3P2O8", "space_group": "R-3m", "lattice_lengths_A": [5.363, 5.363, 19.742], "face": "(01-12)", "cells_in_the_ending": 1, "outer_planes_before_relaxing": "SrO, O at 0.4 Å, P at 1.1 Å, SrO₄ at 1.9 Å", "on_the_relaxed_bare_face": "each element's outermost atom lies at a depth of 0.0 Å for O, 0.5 Å for Sr and 1.1 Å for P", "note": "The lattice lengths are the unstrained crystal's, and the bare levels the strained film's.", "hse06_gap_eV": 7.53, "r2scan_rvv10_gap_without_spin_orbit_coupling_eV": 6.48, "spin_orbit_coupling_included": true, "bare_ionisation_energy_eV": 7.01, "bare_electron_affinity_eV": -0.52}, "fit": "1 cell of Sr₃P₂O₈(01-12) on 1 of BaSiN₂(010), with [2-1-10] along [100], in 42.4 Å² and 129 atoms; the film is strained by +4.4% and +4.1% in the plane and −2.5% along its normal", "values": {"valence_offset_eV": -4.01, "conduction_offset_eV": -0.61, "work_of_separation_J_per_m2": 0.79, "shortest_distance_across_A": 2.56, "interface_dipole_eV": 0.68, "alignment": "staggered (type II), with the lower conduction edge in Sr₃P₂O₈ and the higher valence edge in BaSiN₂"}, "standard_errors": {}, "definitions": {"valence_offset_eV": "The film's valence edge less the substrate's.", "conduction_offset_eV": "The film's conduction edge less the substrate's.", "work_of_separation_J_per_m2": "The energy to part the interface into two relaxed slabs, with the film still strained.", "shortest_distance_across_A": "The shortest distance between an atom of the substrate and one of the film.", "interface_dipole_eV": "How far joining raises the film's levels against the substrate's, from where a common vacuum level puts them."}, "search": ["the learned potential PET-MAD, with D3's dispersion, relaxed 32 placings, and has a work of separation of 0.95 J/m² for this one", "BaSiN₂ ends, before relaxing and in one cell of its face, in Ba₂, N₄ at 0.7 Å, Si₂ at 1.3 Å, Si₂ at 2.4 Å", "Sr₃P₂O₈ ends, before relaxing and in one cell of its face, in SrO, O at 0.4 Å, P at 1.1 Å, SrO₄ at 1.9 Å"], "other_endings": [], "bonding": "shortest distance across 2.56 Å (Sr–N, the film's atom first); contacts within 1.17 times their covalent radii and 0.7 Å of both atoms' shortest: Sr–N 2.4 per nm² at 2.56 Å, O–Ba 7.1 per nm² at 2.81–3.02 Å, P–Ba 2.4 per nm² at 3.41 Å", "structure": {"cell_A": [[5.599, 0.0, 0.0], [0.0, 7.574, 0.0], [0.0, 0.0, 56.0]], "symbols": "Ba Ba N N N N Si Si Si Si N N N N Ba Ba Ba Ba N N N N Si Si Si Si N N N N Ba Ba Ba Ba N N N N Si Si Si Si N N N N Ba Ba Ba Ba N N N N Si Si Si Si N N N N Ba Ba O Sr O P O O Sr O O P O Sr O O Sr O P O O Sr O O P O Sr O O Sr O P O O Sr O O P O Sr O O Sr O P O O Sr O O P O Sr O O Sr O P O O Sr O O P O Sr O", "substrate_atoms": 64, "positions_from_the_learned_potential_A": [[2.8, 0.37, 6.59], [0.0, 3.43, 6.58], [2.8, 3.13, 7.3], [5.6, 0.67, 7.29], [1.4, 5.69, 7.38], [4.2, 5.69, 7.38], [2.8, 4.82, 7.86], [0.0, 6.56, 7.86], [2.8, 2.72, 9.02], [0.0, 1.09, 9.02], [4.2, 1.9, 9.58], [1.4, 1.9, 9.58], [2.8, 4.39, 9.59], [0.0, 6.99, 9.59], [2.8, 7.06, 10.31], [0.0, 4.32, 10.32], [0.0, 0.49, 12.26], [2.8, 3.3, 12.26], [0.0, 3.18, 12.98], [2.8, 0.61, 12.98], [4.2, 5.68, 13.03], [1.4, 5.68, 13.03], [0.0, 4.85, 13.57], [2.8, 6.51, 13.57], [5.6, 2.72, 14.69], [2.8, 1.06, 14.69], [1.4, 1.89, 15.24], [4.2, 1.89, 15.24], [0.0, 4.4, 15.29], [2.8, 6.96, 15.29], [5.6, 7.08, 16.0], [2.8, 4.28, 16.0], [2.8, 0.49, 17.95], [0.0, 3.3, 17.95], [2.8, 3.18, 18.66], [0.0, 0.61, 18.66], [1.4, 5.68, 18.71], [4.2, 5.68, 18.71], [2.8, 4.85, 19.26], [0.0, 6.51, 19.26], [2.8, 2.72, 20.38], [5.6, 1.06, 20.38], [4.2, 1.89, 20.92], [1.4, 1.89, 20.92], [2.8, 4.4, 20.97], [0.0, 6.96, 20.97], [2.8, 7.08, 21.69], [5.6, 4.28, 21.69], [0.03, 0.5, 23.71], [2.76, 3.24, 23.62], [5.46, 3.16, 24.36], [2.88, 0.58, 24.35], [4.18, 5.66, 24.28], [1.4, 5.63, 24.42], [5.54, 4.84, 24.93], [2.82, 6.48, 24.91], [5.52, 2.73, 26.11], [2.8, 1.01, 26.08], [1.32, 1.8, 26.38], [4.13, 1.89, 26.78], [5.52, 4.43, 26.63], [2.82, 6.92, 26.64], [0.24, 7.07, 27.62], [2.6, 4.28, 27.2], [0.25, 1.87, 49.42], [3.46, 2.54, 48.83], [5.56, 6.96, 48.81], [0.36, 0.78, 48.35], [2.04, 4.17, 47.53], [4.99, 4.12, 47.44], [3.66, 6.31, 47.3], [4.9, 1.14, 47.21], [1.8, 0.81, 47.69], [0.74, 4.31, 46.68], [0.72, 5.7, 45.99], [3.61, 2.77, 45.56], [0.81, 3.21, 45.58], [3.49, 7.56, 45.13], [0.79, 0.49, 45.16], [3.54, 5.07, 44.75], [3.53, 6.45, 44.06], [4.8, 2.2, 43.4], [2.26, 2.2, 43.4], [0.73, 4.39, 43.28], [2.26, 6.59, 43.17], [4.8, 6.59, 43.17], [3.53, 2.34, 42.51], [3.53, 3.72, 41.83], [0.73, 0.69, 41.57], [3.53, 1.21, 41.46], [0.72, 5.52, 41.01], [3.53, 6.03, 40.9], [0.73, 3.0, 40.64], [0.73, 4.39, 39.96], [2.0, 0.14, 39.3], [5.06, 0.14, 39.3], [3.53, 2.33, 39.19], [5.06, 4.53, 39.07], [2.0, 4.53, 39.07], [0.73, 0.28, 38.41], [0.73, 1.67, 37.74], [3.53, 6.21, 37.47], [0.73, 6.72, 37.36], [3.52, 3.46, 36.91], [0.73, 3.98, 36.8], [3.53, 0.94, 36.54], [3.53, 2.33, 35.86], [4.8, 5.65, 35.2], [2.26, 5.65, 35.2], [0.73, 0.27, 35.09], [2.26, 2.47, 34.97], [4.8, 2.47, 34.98], [3.53, 5.76, 34.33], [3.51, 7.11, 33.57], [0.65, 4.16, 33.38], [3.59, 4.61, 33.29], [0.5, 1.32, 32.66], [3.45, 1.89, 32.78], [0.75, 6.41, 32.31], [0.73, 0.21, 31.6], [2.03, 3.59, 31.37], [5.17, 3.79, 30.68], [3.41, 5.84, 31.18], [5.15, 0.24, 30.58], [2.11, 0.44, 30.93], [1.05, 3.81, 30.16], [1.45, 5.18, 29.56], [3.68, 1.87, 29.37], [1.3, 2.7, 29.15]], "relaxed_positions_A": [[2.8, 0.37, 6.59], [0.0, 3.43, 6.58], [2.8, 3.13, 7.3], [5.6, 0.67, 7.29], [1.4, 5.69, 7.38], [4.2, 5.69, 7.38], [2.8, 4.82, 7.86], [0.0, 6.56, 7.86], [2.8, 2.72, 9.02], [0.0, 1.09, 9.02], [4.2, 1.9, 9.58], [1.4, 1.9, 9.58], [2.8, 4.39, 9.59], [0.0, 6.99, 9.59], [2.8, 7.06, 10.31], [0.0, 4.32, 10.32], [0.0, 0.49, 12.26], [2.8, 3.3, 12.26], [0.0, 3.18, 12.98], [2.8, 0.61, 12.98], [4.2, 5.68, 13.03], [1.4, 5.68, 13.03], [0.0, 4.85, 13.57], [2.8, 6.51, 13.57], [5.6, 2.72, 14.69], [2.8, 1.06, 14.69], [1.4, 1.89, 15.24], [4.2, 1.89, 15.24], [0.0, 4.4, 15.29], [2.8, 6.96, 15.29], [5.6, 7.08, 16.0], [2.8, 4.28, 16.0], [2.8, 0.49, 17.95], [0.0, 3.3, 17.95], [2.8, 3.18, 18.66], [0.0, 0.61, 18.66], [1.4, 5.68, 18.71], [4.2, 5.68, 18.71], [2.8, 4.85, 19.26], [0.0, 6.51, 19.26], [2.8, 2.72, 20.38], [5.6, 1.06, 20.38], [4.2, 1.89, 20.92], [1.4, 1.89, 20.92], [2.8, 4.4, 20.97], [0.0, 6.96, 20.97], [2.8, 7.08, 21.69], [5.6, 4.28, 21.69], [0.03, 0.49, 23.67], [2.77, 3.26, 23.6], [5.49, 3.15, 24.37], [2.88, 0.58, 24.35], [4.19, 5.66, 24.31], [1.4, 5.64, 24.46], [5.55, 4.83, 24.94], [2.83, 6.49, 24.92], [5.53, 2.72, 26.11], [2.8, 1.02, 26.08], [1.34, 1.8, 26.42], [4.14, 1.89, 26.76], [5.52, 4.41, 26.64], [2.84, 6.93, 26.66], [0.21, 7.05, 27.54], [2.6, 4.29, 27.16], [0.26, 1.9, 49.42], [3.46, 2.56, 48.82], [5.57, 6.99, 48.81], [0.37, 0.8, 48.35], [2.05, 4.19, 47.53], [5.0, 4.14, 47.43], [3.67, 6.33, 47.3], [4.91, 1.16, 47.2], [1.81, 0.83, 47.69], [0.75, 4.34, 46.68], [0.73, 5.72, 45.99], [3.62, 2.8, 45.56], [0.82, 3.23, 45.58], [3.49, 7.58, 45.13], [0.79, 0.51, 45.15], [3.55, 5.09, 44.74], [3.53, 6.47, 44.06], [4.8, 2.22, 43.4], [2.26, 2.22, 43.4], [0.74, 4.42, 43.28], [2.27, 6.61, 43.17], [4.81, 6.61, 43.17], [3.53, 2.36, 42.51], [3.53, 3.75, 41.83], [0.73, 0.71, 41.56], [3.54, 1.23, 41.46], [0.73, 5.54, 41.01], [3.54, 6.06, 40.9], [0.74, 3.03, 40.63], [0.73, 4.41, 39.96], [2.01, 0.16, 39.3], [5.06, 0.16, 39.3], [3.54, 2.36, 39.18], [5.07, 4.55, 39.07], [2.01, 4.55, 39.07], [0.73, 0.3, 38.41], [0.73, 1.69, 37.74], [3.53, 6.23, 37.47], [0.74, 6.74, 37.36], [3.53, 3.48, 36.91], [0.74, 4.0, 36.8], [3.54, 0.97, 36.54], [3.53, 2.35, 35.86], [4.8, 5.68, 35.2], [2.26, 5.67, 35.2], [0.74, 0.3, 35.09], [2.27, 2.49, 34.97], [4.81, 2.49, 34.97], [3.54, 5.8, 34.32], [3.51, 7.16, 33.6], [0.64, 4.16, 33.32], [3.6, 4.66, 33.28], [0.52, 1.36, 32.71], [3.46, 1.91, 32.71], [0.74, 6.45, 32.36], [0.72, 0.24, 31.64], [2.04, 3.61, 31.37], [5.18, 3.83, 30.72], [3.4, 5.85, 31.14], [5.1, 0.29, 30.66], [2.09, 0.46, 30.95], [1.05, 3.83, 30.16], [1.46, 5.2, 29.56], [3.64, 1.84, 29.27], [1.27, 2.71, 29.17]], "largest_force_eV_per_A": 0.046}, "notes_on_the_results": {"warnings": ["Alone, the slab of BaSiN₂ has states deep in its gap, as a face that isn't fully reconstructed does. Its bare levels, the dipole and the work may therefore be far from a real surface's, and so may the line-up where the crystals hardly bond.", "In the slab of Sr₃P₂O₈, the elements' potentials have shifted from the bulk's by amounts that differ by 0.34 eV, and their mean places its edges."]}, "run_times": ["structure search with the learned potential PET-MAD and D3 (129 atoms): 388 s on 16 vCPUs (AMD EPYC).", "r²SCAN+rVV10 potentials and edges of a bulk crystal in our DFT code, 2 runs (13 to 16 atoms): 5 to 6 s each on 16 vCPUs (AMD EPYC).", "HSE06 band edges of a bulk crystal in our DFT code, 2 runs (13 to 16 atoms): 11 s each on 16 vCPUs (AMD EPYC, Intel Xeon).", "r²SCAN+rVV10 relaxation of a slab in our DFT code, 3 runs (64 to 129 atoms): 35 to 461 s each on 16 vCPUs (AMD EPYC, Intel Xeon).", "r²SCAN+rVV10 single point of a slab in our DFT code, 3 runs (64 to 129 atoms): 39 to 275 s each on 16 vCPUs (AMD EPYC, Intel Xeon)."]}